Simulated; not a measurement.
{"formula": "Gd2(SO4)3", "space_group": "R-3c", "property": "orbital make-up of the electronic states", "method": {"name": "r²SCAN, with Löwdin's projections of the states", "program": "our DFT code", "known_error": "In our tests on 61 crystals, our DFT code and VASP agreed within 0.05 eV on a centre and 1 point on a share nine times in ten, but another choice of orbitals often changes a share by 10 to 60% of itself, and typically moves a centre by 0.1 eV, or by 0.3 for an early metal's d and 0.7 for a metal's p."}, "notes": ["Our DFT code projects the states on free atoms' orbitals, made orthogonal by Löwdin's method, and our own script averages over energy, so counts and shares are approximate.", "A shell's centre is the mean energy of the middle 80% of its filled states, over all its element's atoms, and its marks are the means around their 10% and 90% points. Its count includes its share of the bonds, so a formally empty shell has one too.", "What a shell has below the lowest energy that is counted, as in the 2s bands of N, O and F, is left out, so its count can be short.", "r²SCAN puts Gd's filled 4f states about 3 eV too high, and its empty ones too low.", "Energies are from the valence-band top, and states are counted down to −12 eV. A shell may have gaps between its marks, so its centre is a mean and needn't be a level. Weight in a distant band can pull a mark far out, and the centre too.", "The shares of the highest filled and the lowest empty state are means over any states that are degenerate with them. Those within 0.3 eV can differ, since a flatter band nearby can outweigh that state.", "The rest of the states lies in shells that aren't named, such as most elements' outer s, or in no orbital, as between the atoms. Most metals' empty p shells aren't projected on, so their neighbours' counts and shares take in part of that weight.", "The d shell of Gd is wide enough to take in part of the neighbours' states, so its weight in the filled states can be too high.", "These states are calculated without spin–orbit coupling, which would split Gd 4f.", "The remaining notes are on the crystal's structure and ground state.", "The gap in r²SCAN is typically 20 to 30% too narrow, by our tests.", "r²SCAN can choose the wrong magnetic order, or give one to a crystal that really has none."], "caution": "The crystal's structure or ground state is in some doubt; see the notes after the results.", "values": {"filled_shells": {"Gd 5d": {"electrons_per_atom": 1.1, "centre_eV": -4.01, "lower_mark_eV": -8.3, "upper_mark_eV": -0.6}, "Gd 4f": {"electrons_per_atom": 7.1, "centre_eV": -2.27, "lower_mark_eV": -2.8, "upper_mark_eV": -1.8}, "S 3p": {"electrons_per_atom": 1.2, "centre_eV": -6.01, "lower_mark_eV": -6.6, "upper_mark_eV": -3.6}, "O 2p": {"electrons_per_atom": 4.9, "centre_eV": -2.62, "lower_mark_eV": -6.6, "upper_mark_eV": -0.2}}, "shares_within_0.3_eV_of_the_valence_band_top_percent": {"O 2p": 97, "Gd 4f": 2, "Gd 5d": 1, "the rest": 1}, "shares_within_0.3_eV_of_the_conduction_band_bottom_percent": {"Gd 4f": 98, "O 2p": 1, "the rest": 1}, "shares_of_the_highest_filled_state_percent": {"O 2p": 99}, "shares_of_the_lowest_empty_state_percent": {"Gd 4f": 99, "the rest": 1}, "other_spins_edge_below_the_valence_band_top_eV": 0.02, "other_spins_edge_above_the_conduction_band_bottom_eV": 1.53, "top_and_bottom_have_opposite_spins": true}, "structure": {"cell": {"a": 9.343, "c": 23.934}, "sites": [["Gd", "12c", 0, 0, 0.1425], ["S", "18e", 0.2835, 0, 0.25], ["O", "36f", 0.0257, 0.2062, 0.2003], ["O", "36f", 0.032, 0.2187, 0.9086]], "relaxed_in": "r²SCAN", "starting_structure": "a guess, made by putting other elements into another crystal's structure, and relaxing or resizing it with learned potentials"}, "ground_state": {"method": "r²SCAN", "program": "our DFT code", "energy_above_hull_meV_per_atom": 12, "magnetic_order": "ferromagnetic", "kind_of_order_is_decided_in_this_method": false}, "notes_on_the_results": {"notes": ["The remaining notes are on the crystal's structure and ground state.", "The crystal lies 12 meV per atom above another structure of this formula, one built by analogy with a form of Sm₂S₃O₁₂, in space group C2/c.", "The magnetic order is undecided, since the lowest states are too close to rank with confidence."]}, "run_times": {"this_property": ["Our DFT code, r²SCAN single point with density of states (34 atoms, 4×4×4 k-mesh, 8×8×8 k-mesh for the density of states, spin-polarised): 2.7 min on 16 vCPUs (Intel Xeon)."]}}